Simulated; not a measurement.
{"series": "The 180° wall on (10-10), the zigzag inversion boundary IDB*, in AlN, a bulk crystal strained across its polar axis, by −2% in both directions, with c relaxed, as in a film, with a defect at (0.667, 0.333, 0) of the non-polar parent's cell, in a supercell of 216 sites", "what_changes": "the defect", "about": "These values are gathered from the members' own records, and the series may have further members that aren't given here. A pair of members is compared in the methods that have both. The methods disagree on it if two put it in opposite orders, each by more than any stated margin, and it's otherwise too close to tell if one is within that margin. Signs are counted likewise. A percentage is null where the mean size is within the margin. Agreement between methods doesn't show that they're right.", "quantities": [{"quantity": "the defect's binding energy to the wall, in eV", "methods_and_checks": ["Plane-wave PAW DFT at 0 K in the DFT code. The structures are r²SCAN+rVV10's, and the other methods are single points on those, scaled to their own lattices. No measured binding energy was found. In cells of 1.5 to 2.25 times the area, those of 54 cases in wurtzites changed on average by 7% of their mean size (one more took another form), three in PbTiO₃ by 27% and nine in HfO₂ by 23%."], "members": [{"member": "C in place of N, with a charge of −1", "r²SCAN+rVV10": 0.041, "r²SCAN": 0.041, "PBEsol": 0.029, "LDA": 0.032, "HSE06": 0.036}, {"member": "O in place of N, with a charge of +1", "r²SCAN+rVV10": 0.155, "r²SCAN": 0.155, "PBEsol": 0.15, "LDA": 0.152, "HSE06": 0.159}, {"member": "a vacancy of N, with a charge of +1", "r²SCAN+rVV10": 0.274, "r²SCAN": 0.266, "PBEsol": 0.244, "LDA": 0.255, "HSE06": 0.257}], "agreement": {"margin": 0.02, "all methods": {"on_each_member's_sign": {"agree": 3, "disagree": 0}, "on_each_pair's_order": {"agree": 3, "disagree": 0}}, "r²SCAN against r²SCAN+rVV10": {"on_each_member's_sign": {"agree": 3, "disagree": 0}, "on_each_pair's_order": {"agree": 3, "disagree": 0}, "mean_difference": -0.00267, "mean_absolute_difference_as_percent_of_the_mean_size": 1.7, "mean_absolute_difference_in_changes_between_members_as_percent_of_their_mean_size": 3.4}, "PBEsol against r²SCAN+rVV10": {"on_each_member's_sign": {"agree": 3, "disagree": 0}, "on_each_pair's_order": {"agree": 3, "disagree": 0}, "mean_difference": -0.0157, "mean_absolute_difference_as_percent_of_the_mean_size": 10.0, "mean_absolute_difference_in_changes_between_members_as_percent_of_their_mean_size": 10.7}, "LDA against r²SCAN+rVV10": {"on_each_member's_sign": {"agree": 3, "disagree": 0}, "on_each_pair's_order": {"agree": 3, "disagree": 0}, "mean_difference": -0.0103, "mean_absolute_difference_as_percent_of_the_mean_size": 6.6, "mean_absolute_difference_in_changes_between_members_as_percent_of_their_mean_size": 6.9}, "HSE06 against r²SCAN+rVV10": {"on_each_member's_sign": {"agree": 3, "disagree": 0}, "on_each_pair's_order": {"agree": 3, "disagree": 0}, "mean_difference": -0.006, "mean_absolute_difference_as_percent_of_the_mean_size": 5.5, "mean_absolute_difference_in_changes_between_members_as_percent_of_their_mean_size": 9.0}}}, {"quantity": "the barrier of the step through the defect, as the mean of its two directions, less the clean wall's, in eV", "methods_and_checks": ["Plane-wave PAW DFT at 0 K in the DFT code. The structures are r²SCAN+rVV10's, and the other methods are single points on those, scaled to their own lattices. These barriers are for a periodic cell, and none has been checked against a measurement. In AlN eight defects' effects on one changed by 100% of their mean size, on average, in a cell of twice the area. The wall was held flat, so that all the rows of atoms in one plane reverse together. A wall that moves row by row meets lower barriers."], "members": [{"member": "C in place of N, with a charge of −1", "r²SCAN+rVV10": -0.151, "r²SCAN": -0.151, "PBEsol": -0.143, "LDA": -0.152, "HSE06": -0.151}, {"member": "O in place of N, with a charge of +1", "r²SCAN+rVV10": -0.118, "r²SCAN": -0.112, "PBEsol": -0.122, "LDA": -0.133, "HSE06": -0.112}, {"member": "a vacancy of N, with a charge of +1", "r²SCAN+rVV10": -0.407, "r²SCAN": -0.399, "PBEsol": -0.395, "LDA": -0.41, "HSE06": -0.386}], "agreement": {"margin": 0.02, "all methods": {"on_each_member's_sign": {"agree": 3, "disagree": 0}, "on_each_pair's_order": {"agree": 2, "disagree": 0, "too_close_to_tell": 1}}, "r²SCAN against r²SCAN+rVV10": {"on_each_member's_sign": {"agree": 3, "disagree": 0}, "on_each_pair's_order": {"agree": 3, "disagree": 0}, "mean_difference": 0.00467, "mean_absolute_difference_as_percent_of_the_mean_size": 2.1, "mean_absolute_difference_in_changes_between_members_as_percent_of_their_mean_size": 2.8}, "PBEsol against r²SCAN+rVV10": {"on_each_member's_sign": {"agree": 3, "disagree": 0}, "on_each_pair's_order": {"agree": 3, "disagree": 0}, "mean_difference": 0.00533, "mean_absolute_difference_as_percent_of_the_mean_size": 3.6, "mean_absolute_difference_in_changes_between_members_as_percent_of_their_mean_size": 5.5}, "LDA against r²SCAN+rVV10": {"on_each_member's_sign": {"agree": 3, "disagree": 0}, "on_each_pair's_order": {"agree": 2, "disagree": 0, "too_close_to_tell": 1}, "mean_difference": -0.00633, "mean_absolute_difference_as_percent_of_the_mean_size": 2.8, "mean_absolute_difference_in_changes_between_members_as_percent_of_their_mean_size": 4.8}, "HSE06 against r²SCAN+rVV10": {"on_each_member's_sign": {"agree": 3, "disagree": 0}, "on_each_pair's_order": {"agree": 3, "disagree": 0}, "mean_difference": 0.009, "mean_absolute_difference_as_percent_of_the_mean_size": 4.0, "mean_absolute_difference_in_changes_between_members_as_percent_of_their_mean_size": 7.3}}}, {"quantity": "the highest climb to pass the defect, in the harder direction, less the clean wall's barrier, in eV", "methods_and_checks": ["Plane-wave PAW DFT at 0 K in the DFT code. The structures are r²SCAN+rVV10's, and the other methods are single points on those, scaled to their own lattices. These barriers are for a periodic cell, and none has been checked against a measurement. In AlN eight defects' effects on one changed by 100% of their mean size, on average, in a cell of twice the area. The wall was held flat, so that all the rows of atoms in one plane reverse together. A wall that moves row by row meets lower barriers."], "members": [{"member": "C in place of N, with a charge of −1", "r²SCAN+rVV10": 0.095, "r²SCAN": 0.094, "PBEsol": 0.084, "LDA": 0.089, "HSE06": 0.09}, {"member": "O in place of N, with a charge of +1", "r²SCAN+rVV10": 0.205, "r²SCAN": 0.206, "PBEsol": 0.189, "LDA": 0.188, "HSE06": 0.207}, {"member": "a vacancy of N, with a charge of +1", "r²SCAN+rVV10": 0.298, "r²SCAN": 0.291, "PBEsol": 0.268, "LDA": 0.277, "HSE06": 0.28}], "agreement": {"margin": 0.02, "all methods": {"on_each_member's_sign": {"agree": 3, "disagree": 0}, "on_each_pair's_order": {"agree": 3, "disagree": 0}}, "r²SCAN against r²SCAN+rVV10": {"on_each_member's_sign": {"agree": 3, "disagree": 0}, "on_each_pair's_order": {"agree": 3, "disagree": 0}, "mean_difference": -0.00233, "mean_absolute_difference_as_percent_of_the_mean_size": 1.5, "mean_absolute_difference_in_changes_between_members_as_percent_of_their_mean_size": 3.9}, "PBEsol against r²SCAN+rVV10": {"on_each_member's_sign": {"agree": 3, "disagree": 0}, "on_each_pair's_order": {"agree": 3, "disagree": 0}, "mean_difference": -0.019, "mean_absolute_difference_as_percent_of_the_mean_size": 9.5, "mean_absolute_difference_in_changes_between_members_as_percent_of_their_mean_size": 9.4}, "LDA against r²SCAN+rVV10": {"on_each_member's_sign": {"agree": 3, "disagree": 0}, "on_each_pair's_order": {"agree": 3, "disagree": 0}, "mean_difference": -0.0147, "mean_absolute_difference_as_percent_of_the_mean_size": 7.4, "mean_absolute_difference_in_changes_between_members_as_percent_of_their_mean_size": 7.4}, "HSE06 against r²SCAN+rVV10": {"on_each_member's_sign": {"agree": 3, "disagree": 0}, "on_each_pair's_order": {"agree": 3, "disagree": 0}, "mean_difference": -0.007, "mean_absolute_difference_as_percent_of_the_mean_size": 4.2, "mean_absolute_difference_in_changes_between_members_as_percent_of_their_mean_size": 9.9}}}]}